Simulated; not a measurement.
{"material": "P6₃/mmc Zr₂N₂S(0001) on P4/nmm BaHCl(001)", "family": "junctions of semiconductors and insulators", "design": {"substrate": "BaHCl", "film": "Zr2N2S", "fit": 1}, "method": "One abrupt interface between two stoichiometric slabs in vacuum, at 0 K, with the film strained to the substrate. Indices are on the axes of each space group's standard setting. Each crystal was relaxed beforehand in r²SCAN+rVV10 in VASP. The learned potential PET-MAD ranked its faces and endings, and with D3 chose the arrangement, and but for magnetic metals and some other magnets set the film's thinning and inner displacements and each slab's far face, which DFT holds as they are. r²SCAN+rVV10 in our DFT code (PAW, 480 eV, dipole correction) relaxed up to 6 Å on each side of the interface, and the same atoms of each slab alone, for up to three pairs of endings. The values are those of the pair with the highest work of separation less the cost of its two cuts, which is the potential's less what the bare slabs gain in DFT. Band edges are those of the unstrained bulk crystals in HSE06, plus any spin–orbit shift from r²SCAN in VASP, lined up by the atoms' potentials in each slab's middle, and followed to the interface along any field there.", "check_against_measurements": {"summary": "The valence offsets were compared with published measurements on 103 pairs, whatever face was measured, and the conduction offsets on 40, many of them derived from measured gaps. They were 0.91 and 0.93 eV off (root mean square). Half of the valence offsets were within 0.38 eV, but 19 missed by over 1 eV, and the worst by 3.9 eV. Sorted afterwards, those with a face that is said to be made neutral by a partly filled plane, or with a warning of a field, did no better than predicting no change, and those with a gap of over 6 eV were about 1.2 eV off. The work and the dipole are unchecked. About a fifth of the library was added after this comparison: most of its magnets, ordered alloys and semimetals, every crystal of over 24 atoms, and those with Pr, Nd or a noble gas.", "properties": {"valence offset": {"bar": "missed, with a mean error in a change of 0.92 eV, against a bar of 0.35 and 1.76 for predicting no change", "least_change_taken_as_resolved": "0.95 eV"}, "conduction offset": {"bar": "missed, with a mean error in a change of 0.70 eV, against a bar of 0.35 and 1.42 for predicting no change", "least_change_taken_as_resolved": "0.95 eV"}}}, "warnings": ["Nothing tests how far the two crystals would react in time, or whether this interface could be grown. Other faces, endings or oxygen contents can give very different values."], "substrate": {"formula": "BaHCl", "space_group": "P4/nmm", "lattice_lengths_A": [4.369, 4.369, 7.188], "face": "(001)", "cells_in_the_ending": 1, "outer_planes_before_relaxing": "Cl, Ba at 1.0 Å, H₂ at 2.5 Å", "on_the_relaxed_bare_face": "each element's outermost atom lies at a depth of 0.0 Å for Cl, 1.0 Å for Ba and 2.5 Å for H", "hse06_gap_eV": 4.43, "r2scan_rvv10_gap_without_spin_orbit_coupling_eV": 3.65, "spin_orbit_coupling_included": true, "bare_ionisation_energy_eV": 6.42, "bare_electron_affinity_eV": 1.98}, "film": {"formula": "Zr2N2S", "space_group": "P6_3/mmc", "lattice_lengths_A": [3.612, 3.612, 12.842], "face": "(0001)", "cells_in_the_ending": 1, "outer_planes_before_relaxing": "N, Zr at 0.4 Å, S at 2.3 Å", "on_the_relaxed_bare_face": "each element's outermost atom lies at a depth of 0.0 Å for N, 0.5 Å for Zr and 2.4 Å for S", "note": "The lattice lengths are the unstrained crystal's, and the bare levels the strained film's.", "hse06_gap_eV": 1.43, "r2scan_rvv10_gap_without_spin_orbit_coupling_eV": 0.88, "spin_orbit_coupling_included": true, "bare_ionisation_energy_eV": 5.72, "bare_electron_affinity_eV": 4.29}, "fit": "5 cells of Zr₂N₂S(0001) on 3 of BaHCl(001), with [1-100] along [110], in 57.3 Å² and 154 atoms; the film is strained by +2.6% and −1.2% in the plane and −0.4% along its normal", "values": {"valence_offset_eV": 1.04, "conduction_offset_eV": -1.96, "work_of_separation_J_per_m2": 0.41, "shortest_distance_across_A": 2.78, "interface_dipole_eV": 0.34, "alignment": "straddling (type I), with the lower conduction edge in Zr₂N₂S and the higher valence edge in Zr₂N₂S"}, "standard_errors": {}, "definitions": {"valence_offset_eV": "The film's valence edge less the substrate's.", "conduction_offset_eV": "The film's conduction edge less the substrate's.", "work_of_separation_J_per_m2": "The energy to part the interface into two relaxed slabs, with the film still strained.", "shortest_distance_across_A": "The shortest distance between an atom of the substrate and one of the film.", "interface_dipole_eV": "How far joining raises the film's levels against the substrate's, from where a common vacuum level puts them."}, "search": ["the learned potential PET-MAD, with D3's dispersion, relaxed 32 placings, and has a work of separation of 0.48 J/m² for this one", "BaHCl ends, before relaxing and in one cell of its face, in Cl, Ba at 1.0 Å, H₂ at 2.5 Å", "Zr₂N₂S ends, before relaxing and in one cell of its face, in N, Zr at 0.4 Å, S at 2.3 Å"], "other_endings": [], "bonding": "shortest distance across 2.78 Å (Zr–Cl, the film's atom first); contacts within 1.17 times their covalent radii and 0.7 Å of both atoms' shortest: Zr–Cl 3.5 per nm² at 2.78 Å, Zr–Ba 1.7 per nm² at 4.03 Å", "structure": {"cell_A": [[4.369, 4.369, 0.0], [-8.738, 4.369, 0.0], [0.0, 0.0, 60.48]], "symbols": "Cl Ba H H Ba Cl Cl Ba H H Ba Cl Cl Ba H H Ba Cl Cl Ba H H Ba Cl Cl Ba H H Ba Cl Cl Ba H H Ba Cl Cl Ba H H Ba Cl Cl Ba H H Ba Cl Cl Ba H H Ba Cl N Zr S Zr N N Zr S Zr N N Zr S Zr N N Zr S Zr N N Zr S Zr N N Zr S Zr N N Zr S Zr N N Zr S Zr N N Zr S Zr N N Zr S Zr N N Zr S Zr N N Zr S Zr N N Zr S Zr N N Zr S Zr N N Zr S Zr N N Zr S Zr N N Zr S Zr N N Zr S Zr N N Zr S Zr N N Zr S Zr N", "substrate_atoms": 54, "positions_from_the_learned_potential_A": [[-2.18, 4.37, 7.41], [-4.37, 6.55, 8.45], [-4.37, 4.37, 9.95], [-2.19, 6.55, 9.95], [-2.19, 4.37, 11.43], [-4.37, 6.55, 12.43], [-2.18, 4.37, 14.63], [-4.37, 6.55, 15.62], [-4.37, 4.37, 17.12], [-2.18, 6.55, 17.12], [-2.18, 4.37, 18.62], [-4.37, 6.55, 19.61], [-2.18, 4.37, 21.82], [-4.36, 6.55, 22.85], [-4.36, 4.37, 24.3], [-2.18, 6.56, 24.3], [-2.17, 4.39, 25.85], [-4.28, 6.46, 26.66], [-6.55, 4.37, 7.41], [0.0, 2.18, 8.45], [-4.37, 8.73, 9.95], [2.18, 2.18, 9.95], [-6.56, 4.37, 11.43], [0.0, 2.18, 12.43], [-6.55, 4.37, 14.63], [0.0, 2.18, 15.62], [0.0, 0.0, 17.12], [2.18, 2.18, 17.12], [-6.55, 4.37, 18.62], [0.0, 2.18, 19.61], [-6.55, 4.37, 21.82], [-0.0, 2.18, 22.92], [-4.38, 8.67, 24.3], [-6.5, 6.56, 24.31], [-6.52, 4.38, 25.86], [-0.04, 2.15, 26.34], [2.19, 4.37, 7.41], [-4.37, 2.18, 8.45], [-0.0, 4.37, 9.95], [-2.19, 2.18, 9.95], [2.18, 4.37, 11.43], [0.0, 6.55, 12.43], [2.18, 4.37, 14.63], [0.0, 6.55, 15.62], [0.0, 4.37, 17.12], [-2.18, 2.18, 17.12], [2.18, 4.37, 18.62], [0.0, 6.55, 19.61], [2.18, 4.37, 21.82], [-4.37, 2.19, 22.85], [0.01, 4.42, 24.3], [-2.25, 2.17, 24.3], [2.18, 4.36, 25.83], [-4.44, 2.26, 26.66], [-4.81, 2.56, 53.07], [-2.78, 1.97, 52.54], [0.14, 4.89, 50.67], [-2.79, 1.97, 48.78], [-4.81, 2.56, 48.35], [-2.8, 1.95, 46.62], [-4.82, 2.55, 46.18], [0.11, 4.86, 44.29], [-4.82, 2.55, 42.4], [-2.8, 1.94, 41.96], [-4.81, 2.56, 40.22], [-2.79, 1.96, 39.78], [0.14, 4.89, 37.89], [-2.79, 1.96, 36.0], [-4.81, 2.56, 35.56], [-2.81, 1.95, 33.83], [-4.83, 2.54, 33.39], [0.08, 4.9, 31.52], [-4.85, 2.53, 29.48], [-2.74, 1.92, 29.15], [-7.43, 5.18, 53.07], [-5.4, 4.59, 52.54], [-2.48, 7.51, 50.67], [-5.41, 4.59, 48.78], [-7.43, 5.19, 48.35], [-5.42, 4.57, 46.62], [-7.44, 5.17, 46.18], [-2.51, 7.49, 44.29], [-7.44, 5.17, 42.4], [-5.42, 4.57, 41.96], [-7.43, 5.18, 40.22], [-5.41, 4.58, 39.78], [-2.48, 7.51, 37.89], [-5.41, 4.59, 36.0], [-7.43, 5.19, 35.56], [-5.43, 4.56, 33.82], [-7.44, 5.17, 33.42], [-2.52, 7.44, 31.42], [-7.49, 5.19, 29.73], [-5.53, 4.56, 29.0], [-3.94, 6.05, 53.07], [-1.91, 5.46, 52.54], [-3.36, 4.01, 50.67], [-1.91, 5.46, 48.78], [-3.93, 6.06, 48.35], [-1.93, 5.44, 46.62], [-3.95, 6.04, 46.18], [-3.38, 3.99, 44.29], [-3.95, 6.04, 42.4], [-1.93, 5.44, 41.96], [-3.93, 6.06, 40.22], [-1.91, 5.46, 39.78], [-3.35, 4.01, 37.89], [-1.91, 5.46, 36.0], [-3.93, 6.06, 35.56], [-1.94, 5.44, 33.82], [-3.95, 6.04, 33.39], [-3.44, 3.99, 31.42], [-4.0, 6.05, 29.48], [-1.96, 5.37, 29.0], [-1.31, 3.43, 53.07], [0.71, 2.84, 52.54], [-0.73, 1.39, 50.67], [0.71, 2.84, 48.78], [-1.31, 3.44, 48.35], [0.69, 2.82, 46.62], [-1.33, 3.42, 46.18], [-0.76, 1.37, 44.29], [-1.33, 3.42, 42.4], [0.69, 2.82, 41.96], [-1.31, 3.44, 40.22], [0.71, 2.83, 39.78], [-0.73, 1.39, 37.89], [0.71, 2.84, 36.0], [-1.31, 3.44, 35.56], [0.7, 2.82, 33.83], [-1.33, 3.42, 33.42], [-0.75, 1.39, 31.58], [-1.33, 3.41, 29.72], [0.72, 2.87, 29.22], [2.18, 4.31, 53.07], [-4.53, 8.08, 52.54], [-5.98, 6.63, 50.67], [-4.54, 8.08, 48.78], [2.18, 4.31, 48.35], [-4.55, 8.06, 46.62], [2.17, 4.3, 46.18], [-6.0, 6.61, 44.29], [2.17, 4.29, 42.4], [-4.55, 8.06, 41.96], [2.18, 4.31, 40.22], [-4.54, 8.08, 39.78], [-5.98, 6.63, 37.89], [-4.53, 8.08, 36.0], [2.18, 4.31, 35.56], [-4.55, 8.06, 33.83], [2.17, 4.3, 33.43], [-5.98, 6.59, 31.51], [2.16, 4.32, 29.81], [-4.6, 8.16, 29.15]], "relaxed_positions_A": [[-2.18, 4.37, 7.41], [-4.37, 6.55, 8.45], [-4.37, 4.37, 9.95], [-2.19, 6.55, 9.95], [-2.19, 4.37, 11.43], [-4.37, 6.55, 12.43], [-2.18, 4.37, 14.63], [-4.37, 6.55, 15.62], [-4.37, 4.37, 17.12], [-2.18, 6.55, 17.12], [-2.18, 4.37, 18.62], [-4.37, 6.55, 19.61], [-2.18, 4.37, 21.82], [-4.36, 6.54, 22.78], [-4.37, 4.37, 24.29], [-2.18, 6.56, 24.29], [-2.17, 4.38, 25.78], [-4.27, 6.44, 26.74], [-6.55, 4.37, 7.41], [0.0, 2.18, 8.45], [-4.37, 8.73, 9.95], [2.18, 2.18, 9.95], [-6.56, 4.37, 11.43], [0.0, 2.18, 12.43], [-6.55, 4.37, 14.63], [0.0, 2.18, 15.62], [0.0, 0.0, 17.12], [2.18, 2.18, 17.12], [-6.55, 4.37, 18.62], [0.0, 2.18, 19.61], [-6.55, 4.37, 21.82], [-0.01, 2.18, 22.87], [-4.39, 8.66, 24.29], [-6.49, 6.56, 24.3], [-6.54, 4.38, 25.78], [-0.04, 2.14, 26.38], [2.19, 4.37, 7.41], [-4.37, 2.18, 8.45], [-0.0, 4.37, 9.95], [-2.19, 2.18, 9.95], [2.18, 4.37, 11.43], [0.0, 6.55, 12.43], [2.18, 4.37, 14.63], [0.0, 6.55, 15.62], [0.0, 4.37, 17.12], [-2.18, 2.18, 17.12], [2.18, 4.37, 18.62], [0.0, 6.55, 19.61], [2.18, 4.37, 21.82], [-4.38, 2.19, 22.78], [0.01, 4.43, 24.29], [-2.26, 2.16, 24.29], [2.18, 4.36, 25.78], [-4.47, 2.28, 26.73], [-4.81, 2.57, 53.09], [-2.78, 1.98, 52.57], [0.14, 4.9, 50.7], [-2.79, 1.98, 48.8], [-4.81, 2.57, 48.38], [-2.81, 1.96, 46.64], [-4.82, 2.56, 46.2], [0.11, 4.88, 44.31], [-4.83, 2.56, 42.42], [-2.8, 1.95, 41.98], [-4.81, 2.57, 40.25], [-2.79, 1.97, 39.81], [0.14, 4.9, 37.92], [-2.79, 1.97, 36.02], [-4.81, 2.57, 35.59], [-2.81, 1.96, 33.86], [-4.83, 2.56, 33.4], [0.09, 4.91, 31.55], [-4.84, 2.52, 29.48], [-2.72, 1.94, 29.18], [-7.43, 5.19, 53.09], [-5.41, 4.6, 52.57], [-2.48, 7.52, 50.7], [-5.41, 4.6, 48.8], [-7.43, 5.2, 48.38], [-5.43, 4.58, 46.64], [-7.45, 5.18, 46.2], [-2.51, 7.5, 44.31], [-7.45, 5.18, 42.42], [-5.43, 4.58, 41.98], [-7.43, 5.19, 40.25], [-5.41, 4.59, 39.81], [-2.48, 7.52, 37.92], [-5.41, 4.6, 36.02], [-7.43, 5.2, 35.59], [-5.43, 4.57, 33.85], [-7.44, 5.18, 33.43], [-2.51, 7.46, 31.47], [-7.47, 5.2, 29.73], [-5.5, 4.57, 29.05], [-3.94, 6.06, 53.09], [-1.91, 5.47, 52.57], [-3.36, 4.02, 50.7], [-1.92, 5.47, 48.8], [-3.94, 6.07, 48.38], [-1.93, 5.45, 46.64], [-3.95, 6.05, 46.2], [-3.38, 4.0, 44.31], [-3.95, 6.05, 42.42], [-1.93, 5.45, 41.98], [-3.94, 6.07, 40.25], [-1.92, 5.47, 39.81], [-3.36, 4.02, 37.92], [-1.91, 5.47, 36.02], [-3.94, 6.07, 35.59], [-1.94, 5.45, 33.85], [-3.95, 6.05, 33.4], [-3.42, 4.0, 31.47], [-4.0, 6.05, 29.48], [-1.95, 5.38, 29.05], [-1.32, 3.44, 53.09], [0.71, 2.85, 52.57], [-0.74, 1.4, 50.7], [0.7, 2.85, 48.8], [-1.31, 3.45, 48.38], [0.69, 2.83, 46.64], [-1.33, 3.43, 46.2], [-0.76, 1.38, 44.31], [-1.33, 3.43, 42.42], [0.69, 2.83, 41.98], [-1.31, 3.45, 40.25], [0.71, 2.84, 39.81], [-0.74, 1.4, 37.92], [0.71, 2.85, 36.02], [-1.31, 3.45, 35.59], [0.7, 2.84, 33.86], [-1.33, 3.44, 33.43], [-0.74, 1.4, 31.6], [-1.32, 3.41, 29.73], [0.74, 2.88, 29.26], [2.18, 4.32, 53.09], [-4.53, 8.09, 52.57], [-5.98, 6.64, 50.7], [-4.54, 8.09, 48.8], [2.18, 4.32, 48.38], [-4.55, 8.07, 46.64], [2.17, 4.31, 46.2], [-6.0, 6.62, 44.31], [2.17, 4.3, 42.42], [-4.55, 8.07, 41.98], [2.18, 4.32, 40.25], [-4.54, 8.09, 39.81], [-5.98, 6.64, 37.92], [-4.54, 8.09, 36.02], [2.18, 4.32, 35.59], [-4.55, 8.07, 33.86], [2.17, 4.31, 33.44], [-5.97, 6.61, 31.55], [2.18, 4.33, 29.81], [-4.58, 8.17, 29.19]], "largest_force_eV_per_A": 0.028}, "run_times": ["structure search with the learned potential PET-MAD and D3 (154 atoms): 198 s on 16 vCPUs (AMD EPYC).", "r²SCAN+rVV10 potentials and edges of a bulk crystal in our DFT code, 2 runs (6 to 10 atoms): 5 to 8 s each on 16 vCPUs (AMD EPYC).", "HSE06 band edges of a bulk crystal in our DFT code, 2 runs (6 to 10 atoms): 6 to 9 s each on 16 vCPUs (AMD EPYC).", "r²SCAN+rVV10 relaxation of a slab in our DFT code, 3 runs (54 to 154 atoms): 55 to 539 s each on 16 vCPUs (Intel Xeon).", "r²SCAN+rVV10 single point of a slab in our DFT code, 3 runs (54 to 154 atoms): 36 to 120 s each on 16 vCPUs (Intel Xeon)."]}